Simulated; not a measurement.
{"material": "P6₃mc KSnAs(10-10) on Pm-3m CsPbCl₃(100)", "family": "junctions of semiconductors and insulators", "design": {"substrate": "CsPbCl3", "film": "KSnAs", "fit": 1}, "method": "One abrupt interface between two stoichiometric slabs in vacuum, at 0 K, with the film strained to the substrate. Indices are on the axes of each space group's standard setting. Each crystal was relaxed beforehand in r²SCAN+rVV10 in VASP. The learned potential PET-MAD ranked its faces and endings, and with D3 chose the arrangement, and but for magnetic metals and some other magnets set the film's thinning and inner displacements and each slab's far face, which DFT holds as they are. r²SCAN+rVV10 in our DFT code (PAW, 480 eV, dipole correction) relaxed up to 6 Å on each side of the interface, and the same atoms of each slab alone, for up to three pairs of endings. The values are those of the pair with the highest work of separation less the cost of its two cuts, which is the potential's less what the bare slabs gain in DFT. Band edges are those of the unstrained bulk crystals in HSE06, plus any spin–orbit shift, lined up by the atoms' potentials in each slab's middle, and followed to the interface along any field there. The spin–orbit shifts of CsPbCl₃ are HSE06's own, on that build. They're how far the whole zone's edges move, against the mean potential, when the coupling is turned on. The spin–orbit shifts of KSnAs are from r²SCAN in VASP.", "check_against_measurements": {"summary": "The valence offsets were compared with published measurements on 103 pairs, whatever face was measured, and the conduction offsets on 40, many of them derived from measured gaps. They were 0.91 and 0.93 eV off (root mean square). Half of the valence offsets were within 0.38 eV, but 19 missed by over 1 eV, and the worst by 3.9 eV. Sorted afterwards, those with a face that is said to be made neutral by a partly filled plane, or with a warning of a field, did no better than predicting no change, and those with a gap of over 6 eV were about 1.2 eV off. The work and the dipole are unchecked. About a fifth of the library was added after this comparison: most of its magnets, ordered alloys and semimetals, every crystal of over 24 atoms, and those with Pr, Nd or a noble gas.", "properties": {"valence offset": {"bar": "missed, with a mean error in a change of 0.92 eV, against a bar of 0.35 and 1.76 for predicting no change", "least_change_taken_as_resolved": "0.95 eV"}, "conduction offset": {"bar": "missed, with a mean error in a change of 0.70 eV, against a bar of 0.35 and 1.42 for predicting no change", "least_change_taken_as_resolved": "0.95 eV"}}}, "warnings": ["Nothing tests how far the two crystals would react in time, or whether this interface could be grown. Other faces, endings or oxygen contents can give very different values."], "caution": "Some of these results are doubtful; see the notes after them.", "substrate": {"formula": "CsPbCl3", "space_group": "Pm-3m", "lattice_lengths_A": [5.625, 5.625, 5.625], "face": "(100)", "cells_in_the_ending": 1, "outer_planes_before_relaxing": "PbCl₂, CsCl at 2.8 Å", "on_the_relaxed_bare_face": "each element's outermost atom lies at a depth of 0.0 Å for Pb, 0.4 Å for Cl and 2.7 Å for Cs", "hse06_gap_eV": 1.34, "r2scan_rvv10_gap_without_spin_orbit_coupling_eV": 2.31, "spin_orbit_coupling_included": true, "bare_ionisation_energy_eV": 4.9, "bare_electron_affinity_eV": 3.56}, "film": {"formula": "KSnAs", "space_group": "P6_3mc", "lattice_lengths_A": [4.12, 4.12, 12.69], "face": "(10-10)", "cells_in_the_ending": 1, "outer_planes_before_relaxing": "Sn, KAs at 1.2 Å, KAs at 2.4 Å (the cut goes through a plane of Sn₂, and leaves it partly filled, with Sn)", "on_the_relaxed_bare_face": "each element's outermost atom lies at a depth of 0.0 Å for Sn, 0.0 Å for K and 0.4 Å for As", "note": "The lattice lengths are the unstrained crystal's, and the bare levels the strained film's.", "hse06_gap_eV": 0.86, "r2scan_rvv10_gap_without_spin_orbit_coupling_eV": 0.72, "spin_orbit_coupling_included": true, "bare_ionisation_energy_eV": 3.09, "bare_electron_affinity_eV": 2.23}, "fit": "3 cells of KSnAs(10-10) on 5 of CsPbCl₃(100), with [0001] along [012], in 158.2 Å² and 226 atoms; the film is strained by +1.8% and −0.9% in the plane and −0.1% along its normal", "values": {"valence_offset_eV": 0.94, "conduction_offset_eV": 0.46, "work_of_separation_J_per_m2": 0.41, "shortest_distance_across_A": 2.67, "interface_dipole_eV": -0.87, "alignment": "staggered (type II), with the lower conduction edge in CsPbCl₃ and the higher valence edge in KSnAs"}, "standard_errors": {}, "definitions": {"valence_offset_eV": "The film's valence edge less the substrate's.", "conduction_offset_eV": "The film's conduction edge less the substrate's.", "work_of_separation_J_per_m2": "The energy to part the interface into two relaxed slabs, with the film still strained.", "shortest_distance_across_A": "The shortest distance between an atom of the substrate and one of the film.", "interface_dipole_eV": "How far joining raises the film's levels against the substrate's, from where a common vacuum level puts them."}, "search": ["the learned potential PET-MAD, with D3's dispersion, relaxed 32 placings of 2 pairs of endings, and has a work of separation of 0.41 J/m² for this one", "CsPbCl₃ ends, before relaxing and in one cell of its face, in PbCl₂, CsCl at 2.8 Å", "KSnAs ends, before relaxing and in one cell of its face, in Sn, KAs at 1.2 Å, KAs at 2.4 Å (the cut goes through a plane of Sn₂, and leaves it partly filled, with Sn)"], "other_endings": null, "bonding": "shortest distance across 2.67 Å (Sn–Cl, the film's atom first); contacts within 1.17 times their covalent radii and 0.7 Å of both atoms' shortest: Sn–Cl 0.6 per nm² at 2.67 Å, As–Pb 1.3 per nm² at 2.93–2.98 Å, K–Cl 6.3 per nm² at 2.94–3.36 Å, K–Pb 1.3 per nm² at 3.55–3.64 Å", "structure": {"cell_A": [[5.625, 11.25, 0.0], [-11.25, 5.625, 0.0], [0.0, 0.0, 60.48]], "symbols": "Cs Cl Pb Cl Cl Cs Cl Pb Cl Cl Cs Cl Pb Cl Cl Cs Cl Pb Cl Cl Cs Cl Pb Cl Cl Cs Cl Pb Cl Cl Cs Cl Pb Cl Cl Cs Cl Pb Cl Cl Cs Cl Pb Cl Cl Cs Cl Pb Cl Cl Cs Cl Pb Cl Cl Cs Cl Pb Cl Cl Cs Cl Pb Cl Cl Cs Cl Pb Cl Cl Cs Cl Pb Cl Cl Cs Cl Pb Cl Cl Cs Cl Pb Cl Cl Cs Cl Pb Cl Cl Cs Cl Pb Cl Cl Cs Cl Pb Cl Cl Sn K As K As Sn Sn K As K As Sn Sn K As K As Sn Sn K As K As Sn Sn K As K As Sn Sn K As K As Sn Sn K As K As Sn Sn K As K As Sn Sn K As K As Sn Sn K As K As Sn Sn K As K As Sn Sn K As K As Sn Sn K As K As Sn Sn K As K As Sn Sn K As K As Sn Sn K As K As Sn Sn K As K As Sn Sn K As K As Sn Sn K As K As Sn Sn K As K As Sn Sn K As K As Sn", "substrate_atoms": 100, "positions_from_the_learned_potential_A": [[-5.63, 5.62, 8.12], [-2.85, 8.43, 7.57], [-2.82, 8.44, 10.34], [-5.63, 8.42, 10.48], [-2.83, 5.63, 10.47], [-5.63, 5.63, 13.27], [-2.81, 8.44, 13.27], [-2.81, 8.44, 16.08], [-5.63, 8.44, 16.08], [-2.81, 5.63, 16.08], [-5.63, 5.63, 18.89], [-2.81, 8.44, 18.89], [-2.81, 8.44, 21.7], [-5.63, 8.44, 21.7], [-2.81, 5.63, 21.7], [-5.74, 5.38, 24.34], [-3.31, 7.86, 24.48], [-2.48, 8.23, 27.06], [-5.42, 9.01, 27.25], [-3.55, 5.41, 28.22], [-5.63, 11.25, 8.12], [-2.85, 14.05, 7.57], [-2.82, 14.07, 10.34], [-5.63, 14.05, 10.48], [-2.83, 11.25, 10.47], [-5.63, 11.25, 13.27], [-2.81, 14.06, 13.27], [-2.81, 14.06, 16.08], [-5.63, 14.06, 16.08], [-2.81, 11.25, 16.08], [-5.63, 11.25, 18.89], [-2.81, 14.06, 18.89], [-2.81, 14.06, 21.7], [-5.63, 14.06, 21.7], [-2.81, 11.25, 21.7], [-5.02, 11.57, 24.49], [-2.79, 14.29, 24.57], [-2.82, 14.95, 28.1], [-5.78, 14.4, 27.26], [-2.39, 10.91, 26.75], [5.62, 11.25, 8.12], [-8.47, 8.43, 7.57], [-8.45, 8.44, 10.34], [-0.01, 2.8, 10.48], [-8.46, 5.63, 10.47], [0.0, 0.0, 13.27], [-8.44, 8.44, 13.27], [-8.44, 8.44, 16.08], [0.0, 2.81, 16.08], [-8.44, 5.63, 16.08], [0.0, 0.0, 18.89], [-8.44, 8.44, 18.89], [-8.44, 8.44, 21.7], [0.0, 2.81, 21.7], [-8.44, 5.63, 21.7], [-11.08, 5.93, 24.67], [-8.31, 8.08, 24.61], [-8.44, 9.43, 27.09], [0.08, 3.31, 27.15], [-8.38, 6.4, 27.94], [-0.01, 5.62, 8.12], [2.78, 8.43, 7.57], [2.8, 8.44, 10.34], [-0.01, 8.42, 10.48], [2.79, 5.63, 10.47], [0.0, 5.63, 13.27], [2.81, 8.44, 13.27], [2.81, 8.44, 16.08], [0.0, 8.44, 16.08], [2.81, 5.63, 16.08], [0.0, 5.63, 18.89], [2.81, 8.44, 18.89], [2.81, 8.44, 21.7], [0.0, 8.44, 21.7], [2.81, 5.63, 21.7], [-0.36, 5.27, 24.17], [3.17, 9.39, 24.46], [2.62, 8.28, 26.81], [0.0, 8.2, 25.78], [2.91, 5.94, 25.34], [-0.01, 11.25, 8.12], [-2.85, 2.8, 7.57], [-2.82, 2.81, 10.34], [-0.01, 14.05, 10.48], [2.79, 11.25, 10.47], [0.0, 11.25, 13.27], [-2.81, 2.81, 13.27], [-2.81, 2.81, 16.08], [-0.0, 14.06, 16.08], [2.81, 11.25, 16.08], [0.0, 11.25, 18.89], [-2.81, 2.81, 18.89], [-2.81, 2.81, 21.7], [-0.0, 14.06, 21.7], [2.81, 11.25, 21.7], [0.18, 11.52, 24.34], [-2.92, 2.82, 24.57], [-3.25, 2.59, 28.22], [-0.23, 14.14, 27.34], [1.74, 11.09, 27.49], [-1.68, 2.13, 52.91], [1.55, 3.88, 52.84], [5.09, 10.99, 52.54], [2.11, 9.7, 51.74], [0.56, 6.58, 51.49], [-3.64, 2.83, 50.16], [-0.85, 8.45, 50.19], [-0.5, 4.43, 49.18], [3.26, 11.94, 49.0], [0.37, 10.87, 47.83], [-1.44, 7.24, 47.83], [-1.79, 1.85, 46.62], [1.02, 7.48, 46.65], [1.31, 3.37, 45.44], [5.13, 10.99, 45.44], [2.24, 9.93, 44.27], [0.44, 6.3, 44.27], [-3.66, 2.79, 43.06], [-0.85, 8.42, 43.09], [-0.57, 4.3, 41.88], [3.25, 11.93, 41.88], [0.37, 10.87, 40.71], [-1.44, 7.24, 40.7], [-1.79, 1.85, 39.49], [1.02, 7.48, 39.53], [1.31, 3.37, 38.32], [5.13, 10.99, 38.32], [2.24, 9.93, 37.14], [0.44, 6.3, 37.14], [-3.66, 2.79, 35.93], [-0.85, 8.42, 35.96], [-0.57, 4.3, 34.76], [3.25, 11.93, 34.75], [0.43, 11.01, 33.37], [-1.49, 7.23, 33.67], [-1.64, 1.84, 32.38], [0.96, 7.42, 32.48], [0.98, 2.52, 30.01], [5.19, 11.04, 31.17], [2.45, 10.02, 30.12], [0.33, 5.9, 30.31], [-0.64, 8.3, 29.69], [-9.19, 5.88, 52.91], [-5.95, 7.63, 52.84], [-2.41, 14.74, 52.54], [-5.39, 13.45, 51.74], [-6.94, 10.33, 51.49], [0.11, 0.95, 50.16], [2.9, 6.58, 50.19], [-8.0, 8.18, 49.18], [-4.24, 15.69, 49.0], [4.12, 8.99, 47.83], [2.31, 5.37, 47.83], [-9.29, 5.6, 46.62], [-6.48, 11.23, 46.65], [-6.19, 7.12, 45.44], [-2.37, 14.74, 45.44], [-5.26, 13.68, 44.27], [-7.06, 10.06, 44.27], [0.09, 0.92, 43.06], [2.9, 6.54, 43.09], [-8.07, 8.05, 41.88], [-4.25, 15.68, 41.88], [4.12, 8.99, 40.71], [2.31, 5.37, 40.7], [-9.29, 5.6, 39.49], [-6.48, 11.23, 39.53], [-6.19, 7.12, 38.32], [-2.37, 14.74, 38.32], [-5.26, 13.68, 37.14], [-7.06, 10.06, 37.14], [0.09, 0.92, 35.93], [2.9, 6.54, 35.96], [-8.07, 8.05, 34.76], [-4.25, 15.68, 34.75], [4.14, 9.02, 33.57], [2.28, 5.34, 33.68], [-9.27, 5.52, 32.27], [-6.54, 11.16, 32.56], [-6.09, 6.46, 29.91], [-2.43, 14.61, 30.97], [-5.47, 13.67, 30.12], [-7.19, 9.63, 30.48], [2.84, 6.21, 29.53], [-5.44, 4.0, 52.91], [-2.2, 5.75, 52.84], [1.34, 12.86, 52.54], [-1.64, 11.57, 51.74], [-3.19, 8.45, 51.49], [-7.39, 4.7, 50.16], [-4.6, 10.33, 50.19], [-4.25, 6.31, 49.18], [-0.49, 13.82, 49.0], [-3.38, 12.74, 47.83], [-5.19, 9.12, 47.83], [-5.54, 3.73, 46.62], [-2.73, 9.35, 46.65], [-2.44, 5.24, 45.44], [1.38, 12.87, 45.44], [-1.51, 11.8, 44.27], [-3.31, 8.18, 44.27], [-7.41, 4.67, 43.06], [-4.6, 10.29, 43.09], [-4.32, 6.18, 41.88], [-0.5, 13.8, 41.88], [-3.38, 12.74, 40.71], [-5.19, 9.12, 40.7], [-5.54, 3.73, 39.49], [-2.73, 9.35, 39.53], [-2.44, 5.24, 38.32], [1.38, 12.87, 38.32], [-1.51, 11.8, 37.14], [-3.31, 8.18, 37.14], [-7.41, 4.67, 35.93], [-4.6, 10.29, 35.96], [-4.32, 6.18, 34.76], [-0.5, 13.8, 34.75], [-3.36, 12.8, 33.52], [-5.19, 9.08, 33.69], [-5.62, 3.72, 32.25], [-2.69, 9.45, 32.7], [-2.6, 5.1, 31.13], [1.58, 13.09, 31.0], [-1.01, 11.8, 29.27], [-3.27, 8.22, 30.42], [-4.77, 10.28, 29.45]], "relaxed_positions_A": [[-5.63, 5.62, 8.12], [-2.85, 8.43, 7.57], [-2.82, 8.44, 10.34], [-5.63, 8.42, 10.48], [-2.83, 5.63, 10.47], [-5.63, 5.63, 13.27], [-2.81, 8.44, 13.27], [-2.81, 8.44, 16.08], [-5.63, 8.44, 16.08], [-2.81, 5.63, 16.08], [-5.63, 5.63, 18.89], [-2.81, 8.44, 18.89], [-2.81, 8.44, 21.7], [-5.63, 8.44, 21.7], [-2.81, 5.63, 21.7], [-5.66, 5.3, 24.36], [-3.32, 7.87, 24.47], [-2.51, 8.2, 27.05], [-5.38, 8.95, 27.18], [-3.56, 5.4, 28.09], [-5.63, 11.25, 8.12], [-2.85, 14.05, 7.57], [-2.82, 14.07, 10.34], [-5.63, 14.05, 10.48], [-2.83, 11.25, 10.47], [-5.63, 11.25, 13.27], [-2.81, 14.06, 13.27], [-2.81, 14.06, 16.08], [-5.63, 14.06, 16.08], [-2.81, 11.25, 16.08], [-5.63, 11.25, 18.89], [-2.81, 14.06, 18.89], [-2.81, 14.06, 21.7], [-5.63, 14.06, 21.7], [-2.81, 11.25, 21.7], [-5.05, 11.56, 24.47], [-2.81, 14.31, 24.56], [-2.8, 14.86, 27.98], [-5.75, 14.39, 27.21], [-2.41, 10.91, 26.72], [5.62, 11.25, 8.12], [-8.47, 8.43, 7.57], [-8.45, 8.44, 10.34], [-0.01, 2.8, 10.48], [-8.46, 5.63, 10.47], [0.0, 0.0, 13.27], [-8.44, 8.44, 13.27], [-8.44, 8.44, 16.08], [0.0, 2.81, 16.08], [-8.44, 5.63, 16.08], [0.0, 0.0, 18.89], [-8.44, 8.44, 18.89], [-8.44, 8.44, 21.7], [0.0, 2.81, 21.7], [-8.44, 5.63, 21.7], [-11.03, 5.83, 24.56], [-8.21, 7.99, 24.61], [-8.41, 9.17, 27.02], [0.12, 3.24, 27.06], [-8.45, 6.34, 27.86], [-0.01, 5.62, 8.12], [2.78, 8.43, 7.57], [2.8, 8.44, 10.34], [-0.01, 8.42, 10.48], [2.79, 5.63, 10.47], [0.0, 5.63, 13.27], [2.81, 8.44, 13.27], [2.81, 8.44, 16.08], [0.0, 8.44, 16.08], [2.81, 5.63, 16.08], [0.0, 5.63, 18.89], [2.81, 8.44, 18.89], [2.81, 8.44, 21.7], [0.0, 8.44, 21.7], [2.81, 5.63, 21.7], [-0.33, 5.28, 24.17], [3.17, 9.34, 24.46], [2.63, 8.36, 26.84], [0.02, 8.2, 25.82], [2.92, 5.89, 25.54], [-0.01, 11.25, 8.12], [-2.85, 2.8, 7.57], [-2.82, 2.81, 10.34], [-0.01, 14.05, 10.48], [2.79, 11.25, 10.47], [0.0, 11.25, 13.27], [-2.81, 2.81, 13.27], [-2.81, 2.81, 16.08], [0.0, 14.06, 16.08], [2.81, 11.25, 16.08], [0.0, 11.25, 18.89], [-2.81, 2.81, 18.89], [-2.81, 2.81, 21.7], [0.0, 14.06, 21.7], [2.81, 11.25, 21.7], [0.15, 11.53, 24.31], [-2.91, 2.83, 24.55], [-3.22, 2.6, 28.14], [-0.19, 14.12, 27.23], [1.71, 11.1, 27.42], [-1.71, 2.1, 52.84], [1.52, 3.85, 52.77], [5.06, 10.95, 52.47], [2.08, 9.67, 51.67], [0.53, 6.54, 51.42], [-3.66, 2.8, 50.09], [-0.87, 8.42, 50.12], [-0.52, 4.4, 49.1], [3.23, 11.91, 48.93], [0.34, 10.83, 47.76], [-1.46, 7.21, 47.76], [-1.82, 1.82, 46.55], [0.99, 7.44, 46.58], [1.28, 3.33, 45.37], [5.1, 10.96, 45.37], [2.22, 9.89, 44.2], [0.41, 6.27, 44.2], [-3.69, 2.76, 42.99], [-0.88, 8.38, 43.02], [-0.59, 4.27, 41.81], [3.23, 11.9, 41.81], [0.34, 10.83, 40.63], [-1.46, 7.21, 40.63], [-1.82, 1.82, 39.42], [0.99, 7.44, 39.45], [1.28, 3.33, 38.25], [5.1, 10.96, 38.25], [2.22, 9.89, 37.07], [0.41, 6.27, 37.07], [-3.69, 2.76, 35.86], [-0.88, 8.38, 35.89], [-0.59, 4.27, 34.68], [3.23, 11.9, 34.68], [0.42, 11.02, 33.29], [-1.51, 7.17, 33.58], [-1.67, 1.83, 32.33], [0.96, 7.41, 32.44], [0.97, 2.56, 29.98], [5.19, 11.07, 31.1], [2.44, 10.11, 30.09], [0.28, 5.94, 30.14], [-0.66, 8.43, 29.85], [-9.21, 5.85, 52.84], [-5.98, 7.6, 52.77], [-2.44, 14.7, 52.47], [-5.42, 13.42, 51.67], [-6.97, 10.29, 51.42], [0.09, 0.92, 50.09], [2.88, 6.54, 50.12], [-8.02, 8.15, 49.1], [-4.27, 15.66, 48.93], [4.09, 8.96, 47.76], [2.29, 5.33, 47.76], [-9.32, 5.57, 46.55], [-6.51, 11.19, 46.58], [-6.22, 7.08, 45.37], [-2.4, 14.71, 45.37], [-5.28, 13.64, 44.2], [-7.09, 10.02, 44.2], [0.06, 0.88, 42.99], [2.87, 6.51, 43.02], [-8.09, 8.02, 41.81], [-4.27, 15.65, 41.81], [4.09, 8.96, 40.63], [2.29, 5.33, 40.63], [-9.32, 5.57, 39.42], [-6.51, 11.19, 39.45], [-6.22, 7.08, 38.25], [-2.4, 14.71, 38.25], [-5.28, 13.64, 37.07], [-7.09, 10.02, 37.07], [0.06, 0.88, 35.86], [2.87, 6.51, 35.89], [-8.09, 8.02, 34.68], [-4.27, 15.65, 34.68], [4.13, 9.03, 33.51], [2.25, 5.3, 33.59], [-9.26, 5.51, 32.22], [-6.54, 11.15, 32.49], [-6.12, 6.43, 29.81], [-2.38, 14.67, 30.87], [-5.41, 13.75, 30.1], [-7.27, 9.69, 30.29], [2.84, 6.41, 29.73], [-5.46, 3.97, 52.84], [-2.23, 5.72, 52.77], [1.31, 12.83, 52.47], [-1.67, 11.54, 51.67], [-3.22, 8.42, 51.42], [-7.41, 4.67, 50.09], [-4.62, 10.29, 50.12], [-4.27, 6.27, 49.1], [-0.52, 13.78, 48.93], [-3.41, 12.71, 47.76], [-5.21, 9.08, 47.76], [-5.57, 3.69, 46.55], [-2.76, 9.32, 46.58], [-2.47, 5.21, 45.37], [1.35, 12.83, 45.37], [-1.53, 11.77, 44.2], [-3.34, 8.15, 44.2], [-7.44, 4.63, 42.99], [-4.63, 10.26, 43.02], [-4.34, 6.14, 41.81], [-0.52, 13.77, 41.81], [-3.41, 12.71, 40.63], [-5.21, 9.08, 40.63], [-5.57, 3.69, 39.42], [-2.76, 9.32, 39.45], [-2.47, 5.21, 38.25], [1.35, 12.83, 38.25], [-1.53, 11.77, 37.07], [-3.34, 8.15, 37.07], [-7.44, 4.63, 35.86], [-4.63, 10.26, 35.89], [-4.34, 6.14, 34.68], [-0.52, 13.77, 34.68], [-3.34, 12.8, 33.41], [-5.22, 9.04, 33.57], [-5.62, 3.73, 32.22], [-2.7, 9.43, 32.61], [-2.63, 5.11, 31.06], [1.58, 13.14, 30.92], [-1.01, 11.87, 29.23], [-3.35, 8.19, 30.31], [-4.76, 10.34, 29.37]], "largest_force_eV_per_A": 0.04}, "notes_on_the_results": {"warnings": ["The slab of CsPbCl₃ carries a field, by which its levels are put 0.16 eV higher at the interface than in its middle. The values are less sure for that.", "Alone, the slab of KSnAs has states deep in its gap, as a face that isn't fully reconstructed does. Its bare levels, the dipole and the work may therefore be far from a real surface's, and so may the line-up where the crystals hardly bond.", "The joined cell has next to no gap in r²SCAN, so the offsets depend on how the states there are filled.", "The joined cell has rearranged, moving an atom of Cl in CsPbCl₃ by 1.8 Å and an atom of K in KSnAs by 1.5 Å, and another search could end elsewhere.", "The crystals have begun to react or mix, and the values include that. These atoms have lost at least half of their shortest bonds to their own crystal, and are bonded to the other: 1 Cl of CsPbCl₃ (from Pb to K).", "The comparison with measurements had no search of the whole zone, and took every spin–orbit shift from r²SCAN, so it doesn't test how the edges of CsPbCl₃ are found here."], "why_null": "Values of other_endings that aren't known to be sound are left out."}, "run_times": ["structure search with the learned potential PET-MAD and D3 (226 atoms): 347 s on 16 vCPUs (Intel Xeon).", "r²SCAN+rVV10 potentials and edges of a bulk crystal in our DFT code, 2 runs (5 to 6 atoms): 5 to 12 s each on 16 vCPUs (AMD EPYC, Intel Xeon).", "HSE06 band edges of a bulk crystal in our DFT code, 2 runs (5 to 6 atoms): 9 to 14 s each on 16 vCPUs (AMD EPYC).", "r²SCAN+rVV10 relaxation of a slab in our DFT code, 5 runs (100 to 226 atoms): 120 to 3,392 s each on 16 vCPUs (Intel Xeon).", "r²SCAN+rVV10 single point of a slab in our DFT code, 5 runs (100 to 226 atoms): 132 to 752 s each on 16 vCPUs (Intel Xeon).", "HSE06 band edges of CsPbCl₃, at listed points and over the zone, in our DFT code (5 atoms): 10 s on 16 vCPUs (AMD EPYC).", "HSE06 band edges of CsPbCl₃ over the zone, without and with spin–orbit coupling, each started from r²SCAN, in our DFT code (5 atoms): 109 s on 16 vCPUs (Intel Xeon).", "HSE06 band edges of KSnAs, at listed points and over the zone, in our DFT code (6 atoms): 16 s on 16 vCPUs (AMD EPYC)."]}